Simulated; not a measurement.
{"series": "Wet etching by HF₂⁻, with 4 further water molecules: MH₂ with two M′H₃ groups, one of which leaves", "what_changes": "the elements M and M′", "about": "These values are gathered from the members' own records, and the series may have further members that aren't given here. A pair of members is compared in the methods that have both. The methods disagree on it if two put it in opposite orders, each by more than any stated margin, and it's otherwise too close to tell if one is within that margin. Signs are counted likewise. A percentage is null where the mean size is within the margin. Agreement between methods doesn't show that they're right.", "quantities": [{"quantity": "the free-energy barrier at 25 °C, in kJ/mol, as the largest rise from the separate reactants, their complex or an intermediate", "methods_and_checks": ["Each cluster is a free molecule, whose name gives the bond that breaks after a dash, or as atoms 1 and 2 of its SMILES, and one step's rate isn't a film's etch rate. The functionals' values are def2-TZVPD single points by PySCF 2.15.1, in SMD water unless another continuum is named, on B3LYP-D4's structures, which a learned potential proposed, and with B3LYP-D4's vibrations. Any CCSD(T) is Psi4 1.11's DLPNO, with MP2's correction to the basis limit and ωB97M-V's solvation. The separate reactants are the cluster alone, and the etchant with its waters, each at 1 mol/L but for water, which is pure. Every method's barrier is along the path whose top is the lowest found by ωB97M-V, though it may start from a minimum beside that path, and every method's highest free energy is on that same path, which needn't be the lowest by the other methods. These calculations missed their check against measurements. ωB97M-V's barriers are 13 kJ/mol (17%) off on average for molecules in water, and order 49 of 53 clearly different pairs rightly, but its differences are about as far off as the measured ones are large. Against films' etch rates it's 27 kJ/mol (30%) off for Si, Ge and their compounds, and 44 (54%) too low for metals' oxides. It orders only 24 of 35 clear pairs of films rightly, and wrongly makes nitride faster than silica in dilute HF, and Ge slower than Si in H₂O₂."], "members": [{"member": "SiH₂(SiH₃)–SiH₃", "note": "Associative.", "ωB97M-V": 112.7, "PBE0-D3(BJ)": 115.4, "r²SCAN-D4": 105.2, "LC-ωPBE-D3(BJ)": 126.0, "CCSD(T)": 131.9, "ωB97M-V in C-PCM": 112.4}, {"member": "SiH₂(GeH₃)–GeH₃", "note": "Associative.", "ωB97M-V": 88.6, "PBE0-D3(BJ)": 97.3, "r²SCAN-D4": 86.8, "LC-ωPBE-D3(BJ)": 114.0, "ωB97M-V in C-PCM": 86.8}, {"member": "GeH₂(SiH₃)–SiH₃", "note": "Direct.", "ωB97M-V": 163.4, "PBE0-D3(BJ)": 163.4, "r²SCAN-D4": 156.6, "LC-ωPBE-D3(BJ)": 175.8, "ωB97M-V in C-PCM": 161.4}, {"member": "GeH₂(GeH₃)–GeH₃", "note": "Direct. Its record lists a doubt.", "ωB97M-V": 151.1, "PBE0-D3(BJ)": 154.0, "r²SCAN-D4": 148.2, "LC-ωPBE-D3(BJ)": 170.5, "ωB97M-V in C-PCM": 147.6}], "agreement": {"margin": 4.0, "all methods": {"on_each_member's_sign": {"agree": 4, "disagree": 0}, "on_each_pair's_order": {"agree": 6, "disagree": 0}}, "PBE0-D3(BJ) against ωB97M-V": {"on_each_member's_sign": {"agree": 4, "disagree": 0}, "on_each_pair's_order": {"agree": 6, "disagree": 0}, "mean_difference": 3.58, "mean_absolute_difference_as_percent_of_the_mean_size": 2.8, "mean_absolute_difference_in_changes_between_members_as_percent_of_their_mean_size": 10.0}, "r²SCAN-D4 against ωB97M-V": {"on_each_member's_sign": {"agree": 4, "disagree": 0}, "on_each_pair's_order": {"agree": 6, "disagree": 0}, "mean_difference": -4.75, "mean_absolute_difference_as_percent_of_the_mean_size": 3.7, "mean_absolute_difference_in_changes_between_members_as_percent_of_their_mean_size": 8.0}, "LC-ωPBE-D3(BJ) against ωB97M-V": {"on_each_member's_sign": {"agree": 4, "disagree": 0}, "on_each_pair's_order": {"agree": 6, "disagree": 0}, "mean_difference": 17.6, "mean_absolute_difference_as_percent_of_the_mean_size": 13.7, "mean_absolute_difference_in_changes_between_members_as_percent_of_their_mean_size": 17.2}, "ωB97M-V in C-PCM against ωB97M-V": {"on_each_member's_sign": {"agree": 4, "disagree": 0}, "on_each_pair's_order": {"agree": 6, "disagree": 0}, "mean_difference": -1.9, "mean_absolute_difference_as_percent_of_the_mean_size": 1.5, "mean_absolute_difference_in_changes_between_members_as_percent_of_their_mean_size": 3.7}}}, {"quantity": "the path's highest free energy above the separate reactants at 25 °C, in kJ/mol", "methods_and_checks": ["Each cluster is a free molecule, whose name gives the bond that breaks after a dash, or as atoms 1 and 2 of its SMILES, and one step's rate isn't a film's etch rate. The functionals' values are def2-TZVPD single points by PySCF 2.15.1, in SMD water unless another continuum is named, on B3LYP-D4's structures, which a learned potential proposed, and with B3LYP-D4's vibrations. Any CCSD(T) is Psi4 1.11's DLPNO, with MP2's correction to the basis limit and ωB97M-V's solvation. The separate reactants are the cluster alone, and the etchant with its waters, each at 1 mol/L but for water, which is pure. Every method's barrier is along the path whose top is the lowest found by ωB97M-V, though it may start from a minimum beside that path, and every method's highest free energy is on that same path, which needn't be the lowest by the other methods. These calculations missed their check against measurements. ωB97M-V's barriers are 13 kJ/mol (17%) off on average for molecules in water, and order 49 of 53 clearly different pairs rightly, but its differences are about as far off as the measured ones are large. Against films' etch rates it's 27 kJ/mol (30%) off for Si, Ge and their compounds, and 44 (54%) too low for metals' oxides. It orders only 24 of 35 clear pairs of films rightly, and wrongly makes nitride faster than silica in dilute HF, and Ge slower than Si in H₂O₂."], "members": [{"member": "SiH₂(SiH₃)–SiH₃", "ωB97M-V": 112.7, "PBE0-D3(BJ)": 115.4, "r²SCAN-D4": 105.2, "LC-ωPBE-D3(BJ)": 126.0, "CCSD(T)": 131.9, "ωB97M-V in C-PCM": 112.4}, {"member": "SiH₂(GeH₃)–GeH₃", "ωB97M-V": 88.6, "PBE0-D3(BJ)": 97.3, "r²SCAN-D4": 86.8, "LC-ωPBE-D3(BJ)": 114.0, "ωB97M-V in C-PCM": 86.8}, {"member": "GeH₂(SiH₃)–SiH₃", "ωB97M-V": 163.4, "PBE0-D3(BJ)": 163.4, "r²SCAN-D4": 156.6, "LC-ωPBE-D3(BJ)": 175.8, "ωB97M-V in C-PCM": 161.4}, {"member": "GeH₂(GeH₃)–GeH₃", "ωB97M-V": 151.1, "PBE0-D3(BJ)": 154.0, "r²SCAN-D4": 148.2, "LC-ωPBE-D3(BJ)": 170.5, "ωB97M-V in C-PCM": 147.6}], "agreement": {"margin": 4.0, "all methods": {"on_each_member's_sign": {"agree": 4, "disagree": 0}, "on_each_pair's_order": {"agree": 6, "disagree": 0}}, "PBE0-D3(BJ) against ωB97M-V": {"on_each_member's_sign": {"agree": 4, "disagree": 0}, "on_each_pair's_order": {"agree": 6, "disagree": 0}, "mean_difference": 3.58, "mean_absolute_difference_as_percent_of_the_mean_size": 2.8, "mean_absolute_difference_in_changes_between_members_as_percent_of_their_mean_size": 10.0}, "r²SCAN-D4 against ωB97M-V": {"on_each_member's_sign": {"agree": 4, "disagree": 0}, "on_each_pair's_order": {"agree": 6, "disagree": 0}, "mean_difference": -4.75, "mean_absolute_difference_as_percent_of_the_mean_size": 3.7, "mean_absolute_difference_in_changes_between_members_as_percent_of_their_mean_size": 8.0}, "LC-ωPBE-D3(BJ) against ωB97M-V": {"on_each_member's_sign": {"agree": 4, "disagree": 0}, "on_each_pair's_order": {"agree": 6, "disagree": 0}, "mean_difference": 17.6, "mean_absolute_difference_as_percent_of_the_mean_size": 13.7, "mean_absolute_difference_in_changes_between_members_as_percent_of_their_mean_size": 17.2}, "ωB97M-V in C-PCM against ωB97M-V": {"on_each_member's_sign": {"agree": 4, "disagree": 0}, "on_each_pair's_order": {"agree": 6, "disagree": 0}, "mean_difference": -1.9, "mean_absolute_difference_as_percent_of_the_mean_size": 1.5, "mean_absolute_difference_in_changes_between_members_as_percent_of_their_mean_size": 3.7}}}]}